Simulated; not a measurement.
{"formula": "Ni3V2S8", "space_group": "Pbam", "property": "Bader charges", "method": {"name": "r²SCAN, with Bader's analysis of the density", "program": "our DFT code", "known_error": "In our tests on over 100 crystals, our DFT code's and VASP's mean charges of an element differed by 0.01 e in the median, and by about 0.3 e at most, in perchlorates, where our DFT code's match a calculation with all the electrons."}, "notes": ["Sites are numbered by element in the order of the structure's list, and are given only where an element's atoms differ by 0.05 e or more.", "A Bader charge is not an oxidation state: in a salt it's usually smaller, and in an alloy it also counts how the atoms share the space.", "Our own script averages the atoms' charges, and gives any maximum of the density on a bond between two like atoms of a non-metal or metalloid to those atoms."], "caution": "The crystal's structure or ground state is in some doubt; see the notes after the results.", "structure": {"cell": {"a": 10.017, "b": 13.882, "c": 3.246}, "sites": [["Ni", "2a", 0, 0, 0], ["Ni", "4g", 0.1407, 0.269, 0], ["V", "4h", 0.1927, 0.8737, 0.5], ["S", "4g", 0.0242, 0.8441, 0], ["S", "4g", 0.2169, 0.9958, 0], ["S", "4h", 0.0769, 0.3664, 0.5], ["S", "4h", 0.2334, 0.711, 0.5]], "relaxed_in": "r²SCAN", "starting_structure": "a guess, made by putting other elements into another crystal's structure, and relaxing or resizing it with learned potentials"}, "values": {"mean_charges_e": {"Ni": 0.55, "V": 1.55, "S": -0.59}, "charges_of_unlike_sites_e": {"S1": -0.7, "S2": -0.66, "S3": -0.51, "S4": -0.51}, "mean_basin_volumes_Å3": {"Ni": 10.7, "V": 8.4, "S": 22.1}}, "ground_state": {"method": "r²SCAN", "program": "our DFT code", "energy_above_hull_meV_per_atom": 0, "magnetic_order": "none"}, "notes_on_the_results": {"notes": ["The remaining notes are on the crystal's structure and ground state.", "In r²SCAN, a gap as narrow as this crystal's is often half the real one, or less."]}, "run_times": {"this_property": ["Our DFT code, r²SCAN single point with Bader charges (26 atoms, 96 k-points): 25 s on 16 vCPUs (AMD EPYC)."]}}